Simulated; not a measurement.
{"material": "P3₁21 GeO₂(10-10) on Pca2₁ Bi₂MoO₆(120)", "family": "junctions of semiconductors and insulators", "design": {"substrate": "Bi2MoO6", "film": "GeO2 P3_121", "fit": 1}, "method": "One abrupt interface between two stoichiometric slabs in vacuum, at 0 K, with the film strained to the substrate. Indices are on the axes of each space group's standard setting. Each crystal was relaxed beforehand in r²SCAN+rVV10 in VASP. The learned potential PET-MAD ranked its faces and endings, and with D3 chose the arrangement, and but for magnetic metals and some other magnets set the film's thinning and inner displacements and each slab's far face, which DFT holds as they are. r²SCAN+rVV10 in our DFT code (PAW, 480 eV, dipole correction) relaxed up to 6 Å on each side of the interface, and the same atoms of each slab alone, for up to three pairs of endings. The values are those of the pair with the highest work of separation less the cost of its two cuts, which is the potential's less what the bare slabs gain in DFT. That pair's bare film is then compared, by its shape, with a table, made once beforehand, of the substrates that this library's calculations relaxed for the same cut of its face. Here the most like of them lies clearly above the lowest in a cell that tiles this one, of those with no more paired anions. So the film is also started from that lowest slab, strained to fit, and relaxed and run in the same way as the search's. It ends 0.52 J/m² lower, so the work of separation, the film's bare levels and the dipole are that film's. The field that carries the film's band edges to the interface in the joined cell is still fitted with the search's own film. Band edges are those of the unstrained bulk crystals in HSE06, plus any spin–orbit shift, lined up by the atoms' potentials in each slab's middle, and followed to the interface along any field there. The spin–orbit shifts of Bi₂MoO₆ are HSE06's own, on that build. They're how far the whole zone's edges move, against the mean potential, when the coupling is turned on. The spin–orbit shifts of GeO₂ are from r²SCAN in VASP.", "check_against_measurements": {"summary": "The valence offsets were compared with published measurements on 103 pairs, whatever face was measured, and the conduction offsets on 40, many of them derived from measured gaps. They were 0.91 and 0.93 eV off (root mean square). Half of the valence offsets were within 0.38 eV, but 19 missed by over 1 eV, and the worst by 3.9 eV. Sorted afterwards, those with a face that is said to be made neutral by a partly filled plane, or with a warning of a field, did no better than predicting no change, and those with a gap of over 6 eV were about 1.2 eV off. The work and the dipole are unchecked. About a fifth of the library was added after this comparison: most of its magnets, ordered alloys and semimetals, every crystal of over 24 atoms, and those with Pr, Nd or a noble gas.", "properties": {"valence offset": {"bar": "missed, with a mean error in a change of 0.92 eV, against a bar of 0.35 and 1.76 for predicting no change", "least_change_taken_as_resolved": "0.95 eV"}, "conduction offset": {"bar": "missed, with a mean error in a change of 0.70 eV, against a bar of 0.35 and 1.42 for predicting no change", "least_change_taken_as_resolved": "0.95 eV"}}}, "warnings": ["Only those faces of Bi₂MoO₆ that have small cells were tried, so it may have one of lower energy.", "Nothing tests how far the two crystals would react in time, or whether this interface could be grown. Other faces, endings or oxygen contents can give very different values."], "caution": "Some of these results are doubtful; see the notes after them.", "substrate": {"formula": "Bi2MoO6", "space_group": "Pca2_1", "lattice_lengths_A": [5.474, 16.184, 5.473], "face": "(120)", "cells_in_the_ending": 1, "outer_planes_before_relaxing": "O₂, Mo at 1.0 Å, Bi₂O at 1.7 Å, O₇ at 2.1 Å (the cut goes through a plane of O₉, and leaves it partly filled, with O₂)", "on_the_relaxed_bare_face": "each element's outermost atom lies at a depth of 0.0 Å for O, 1.4 Å for Mo and 2.3 Å for Bi", "hse06_gap_eV": 3.04, "r2scan_rvv10_gap_without_spin_orbit_coupling_eV": 2.25, "spin_orbit_coupling_included": true, "bare_ionisation_energy_eV": 7.49, "bare_electron_affinity_eV": 4.45}, "film": {"formula": "GeO2", "space_group": "P3_121", "lattice_lengths_A": [4.927, 4.927, 5.651], "face": "(10-10)", "cells_in_the_ending": 1, "outer_planes_before_relaxing": "O, GeO at 0.5 Å, GeO at 1.2 Å, O at 1.6 Å", "on_the_relaxed_bare_face": "each element's outermost atom lies at a depth of 0.0 Å for O and 0.6 Å for Ge", "note": "The lattice lengths are the unstrained crystal's, and the bare levels the strained film's.", "hse06_gap_eV": 5.43, "r2scan_rvv10_gap_without_spin_orbit_coupling_eV": 4.14, "spin_orbit_coupling_included": true, "bare_ionisation_energy_eV": 9.74, "bare_electron_affinity_eV": 4.31}, "fit": "4 cells of GeO₂(10-10) on 1 of Bi₂MoO₆(120), with [0001] along [001], in 106.9 Å² and 324 atoms; the film is strained by −0.9% and −3.1% in the plane and +2.1% along its normal", "values": {"valence_offset_eV": -1.0, "conduction_offset_eV": 1.39, "work_of_separation_J_per_m2": 0.63, "shortest_distance_across_A": 1.76, "interface_dipole_eV": 1.25, "alignment": "straddling (type I), with the lower conduction edge in Bi₂MoO₆ and the higher valence edge in Bi₂MoO₆"}, "standard_errors": {}, "definitions": {"valence_offset_eV": "The film's valence edge less the substrate's.", "conduction_offset_eV": "The film's conduction edge less the substrate's.", "work_of_separation_J_per_m2": "The energy to part the interface into two relaxed slabs, with the film still strained.", "shortest_distance_across_A": "The shortest distance between an atom of the substrate and one of the film.", "interface_dipole_eV": "How far joining raises the film's levels against the substrate's, from where a common vacuum level puts them."}, "search": ["the learned potential PET-MAD, with D3's dispersion, relaxed 128 placings of 4 pairs of endings, and has a work of separation of 1.12 J/m² for this one, against its own bare slabs", "Bi₂MoO₆ ends, before relaxing and in one cell of its face, in O₂, Mo at 1.0 Å, Bi₂O at 1.7 Å, O₇ at 2.1 Å (the cut goes through a plane of O₉, and leaves it partly filled, with O₂)", "GeO₂ ends, before relaxing and in one cell of its face, in O, GeO at 0.5 Å, GeO at 1.2 Å, O at 1.6 Å", "GeO₂ is chiral, and the search may have laid it in either hand"], "other_endings": ["with Bi₂MoO₆ ending in O₂, Bi at 0.4 Å, Mo at 1.0 Å, BiO at 1.7 Å (the cut goes through a plane of O₉, and leaves it partly filled, with O₂) and GeO₂ ending in O, Ge at 0.4 Å, O at 0.7 Å, O at 1.7 Å, the search's own cells rank 0.13 J/m² behind in the same DFT, and that pair was taken no further", "with GeO₂ ending in O, Ge at 0.4 Å, O at 0.7 Å, O at 1.7 Å, the search's own cells rank 0.15 J/m² behind in the same DFT, and that pair was taken no further"], "bonding": "shortest distance across 1.76 Å (Ge–O, the film's atom first); contacts within 1.17 times their covalent radii and 0.7 Å of both atoms' shortest: Ge–O 4.7 per nm² at 1.76–1.91 Å, O–Mo 0.9 per nm² at 1.93 Å, O–Bi 2.8 per nm² at 2.05–2.33 Å", "structure": {"cell_A": [[5.473, 0.0, 0.0], [0.0, 19.539, 0.0], [0.0, 0.0, 56.0]], "symbols": "O O Mo Bi Bi O O O O O O O O Bi Bi O O Mo Mo O Bi O Bi O O O O O O O O O O Bi Bi Mo Mo Bi Bi O O O O O O O O O O Bi Bi O O Mo Mo O Bi O Bi O O O O O O O O O O Bi Bi Mo Mo Bi Bi O O O O O O O O O O Bi Bi O O Mo Mo O Bi O Bi O O O O O O O O O O Bi Bi Mo Mo Bi Bi O O O O O O O O O O Bi Bi O O Mo Mo O Bi O Bi O O O O O O O O Bi Bi Mo O O O Ge O O O Ge Ge O O O Ge O O O Ge Ge O O O Ge O O O Ge Ge O O O Ge O O O Ge Ge O O O Ge O O O Ge Ge O O O Ge O O O Ge Ge O O O Ge O O O Ge Ge O O O Ge O O O Ge Ge O O O Ge O O O Ge Ge O O O Ge O O O Ge Ge O O O Ge O O O Ge Ge O O O Ge O O O Ge Ge O O O Ge O O O Ge Ge O O O Ge O O O Ge Ge O O O Ge O O O Ge Ge O O O Ge O O O Ge Ge O O O Ge O O O Ge Ge O O O Ge O O O Ge Ge O O O Ge O O O Ge Ge O O O Ge O O O Ge Ge O O", "substrate_atoms": 144, "positions_from_the_learned_potential_A": [[3.65, 7.04, 7.52], [0.16, 5.18, 6.97], [5.08, 6.28, 8.15], [2.81, 11.96, 9.14], [0.2, 2.27, 8.96], [0.63, 7.69, 8.67], [0.79, 13.96, 8.83], [3.6, 3.03, 9.23], [1.78, 5.24, 9.14], [1.47, 10.36, 9.31], [4.47, 0.55, 9.45], [1.57, 0.43, 9.33], [4.08, 10.3, 9.4], [2.61, 8.44, 9.43], [0.21, 18.34, 9.69], [4.46, 5.44, 9.71], [4.04, 15.3, 9.74], [2.77, 4.37, 10.22], [5.34, 14.27, 10.26], [1.31, 3.13, 10.76], [2.8, 0.66, 11.08], [1.83, 12.81, 11.02], [5.44, 10.23, 11.09], [1.53, 8.38, 11.42], [4.36, 18.23, 11.44], [1.62, 18.22, 11.4], [4.28, 8.36, 11.48], [4.47, 12.76, 10.84], [0.66, 15.28, 11.56], [4.13, 3.13, 11.72], [2.78, 5.42, 11.7], [0.52, 1.04, 12.01], [3.26, 10.81, 12.07], [2.86, 16.43, 12.01], [0.1, 6.64, 11.98], [2.79, 12.48, 12.53], [0.07, 2.75, 12.66], [2.8, 8.71, 13.22], [0.03, 18.65, 13.28], [0.58, 4.41, 13.22], [3.45, 14.11, 13.04], [0.51, 9.78, 13.62], [1.47, 12.21, 13.65], [3.34, 19.48, 13.66], [2.03, 2.37, 13.72], [1.55, 6.95, 13.74], [4.35, 16.72, 13.76], [1.61, 16.67, 13.82], [4.28, 6.89, 13.83], [2.75, 5.15, 14.1], [0.08, 14.91, 14.12], [4.77, 2.1, 14.12], [4.2, 11.83, 14.21], [2.84, 1.27, 14.86], [0.1, 11.0, 14.95], [1.47, 0.44, 15.6], [2.81, 16.9, 15.69], [2.03, 10.17, 15.69], [0.02, 7.12, 15.71], [1.55, 5.38, 15.99], [4.35, 15.14, 15.99], [1.61, 15.09, 16.06], [4.28, 5.32, 16.07], [4.77, 9.9, 16.09], [0.6, 12.32, 16.15], [4.2, 0.06, 16.16], [3.25, 2.49, 16.2], [0.6, 17.61, 16.43], [3.25, 7.83, 16.5], [2.81, 13.27, 16.54], [0.02, 3.49, 16.56], [2.84, 9.52, 17.14], [0.1, 19.22, 17.21], [2.75, 5.72, 17.79], [0.08, 15.47, 17.8], [0.51, 1.38, 17.85], [3.34, 11.13, 17.92], [0.51, 6.71, 18.15], [1.47, 9.14, 18.19], [3.34, 16.42, 18.19], [2.03, 18.84, 18.26], [1.55, 3.88, 18.28], [4.35, 13.65, 18.29], [1.61, 13.6, 18.35], [4.28, 3.82, 18.36], [2.75, 2.08, 18.64], [0.08, 11.84, 18.65], [4.77, 18.57, 18.65], [4.2, 8.77, 18.74], [2.84, 17.74, 19.4], [0.1, 7.93, 19.48], [1.47, 16.91, 20.14], [2.81, 13.83, 20.23], [2.03, 7.1, 20.23], [0.02, 4.05, 20.24], [1.55, 2.31, 20.52], [4.35, 12.07, 20.53], [1.6, 12.06, 20.65], [4.3, 2.23, 20.62], [4.76, 6.82, 20.6], [0.63, 9.24, 20.7], [4.2, 16.39, 20.64], [3.28, 18.88, 20.77], [0.87, 14.62, 21.36], [3.23, 4.73, 20.98], [2.71, 10.07, 21.21], [0.05, 0.45, 21.09], [2.83, 6.44, 21.65], [0.02, 16.17, 21.82], [2.76, 2.7, 22.3], [0.1, 12.34, 22.34], [0.61, 17.77, 22.4], [3.25, 8.07, 22.44], [0.57, 3.65, 22.64], [1.42, 6.06, 22.61], [3.22, 13.4, 23.12], [2.1, 16.05, 24.02], [1.63, 0.81, 22.72], [4.22, 10.62, 23.11], [1.46, 10.6, 22.93], [4.38, 0.66, 22.93], [2.75, 18.6, 23.23], [0.04, 8.81, 23.62], [4.66, 15.62, 23.26], [4.17, 5.65, 23.19], [2.76, 14.46, 24.47], [0.12, 4.93, 23.95], [1.36, 13.66, 25.02], [2.82, 10.8, 24.87], [2.06, 4.29, 24.74], [0.09, 1.05, 24.78], [1.37, 18.76, 24.91], [4.37, 9.33, 25.56], [1.69, 9.05, 25.0], [4.31, 18.87, 25.65], [4.86, 3.77, 25.06], [0.53, 6.43, 24.94], [3.9, 14.6, 25.98], [3.26, 1.83, 25.16], [2.59, 7.07, 25.56], [0.16, 17.06, 25.4], [2.91, 3.33, 26.01], [3.54, 5.22, 26.61], [1.38, 2.79, 26.85], [4.66, 8.1, 49.03], [0.11, 3.44, 47.72], [1.54, 7.42, 47.3], [5.32, 4.62, 46.44], [2.54, 5.2, 45.92], [2.1, 6.87, 45.76], [3.99, 4.44, 45.31], [3.6, 7.63, 45.26], [0.85, 7.1, 44.56], [4.48, 5.02, 43.75], [0.37, 6.01, 43.29], [1.71, 4.95, 42.92], [5.36, 6.99, 41.95], [2.61, 7.55, 41.58], [2.15, 4.33, 41.36], [4.0, 6.77, 40.87], [3.54, 5.12, 40.64], [0.81, 4.54, 40.27], [4.45, 7.39, 39.3], [0.34, 3.53, 38.93], [1.7, 7.39, 38.56], [5.36, 4.55, 37.59], [2.61, 5.11, 37.23], [2.15, 6.77, 37.0], [4.0, 4.33, 36.51], [3.54, 7.56, 36.28], [0.81, 6.98, 35.91], [4.45, 4.95, 34.94], [0.34, 5.98, 34.57], [1.7, 4.95, 34.2], [5.36, 6.99, 33.23], [2.61, 7.55, 32.87], [2.15, 4.33, 32.65], [4.02, 6.79, 32.15], [3.58, 5.12, 32.02], [0.86, 4.47, 31.51], [4.6, 7.4, 30.61], [0.35, 3.48, 30.19], [1.98, 8.02, 30.05], [0.14, 4.68, 28.93], [2.95, 5.66, 29.24], [2.68, 7.3, 28.64], [4.03, 4.75, 28.24], [4.16, 7.8, 27.76], [1.53, 7.29, 27.33], [4.66, 12.98, 49.03], [0.11, 8.32, 47.72], [1.54, 12.31, 47.3], [5.32, 9.5, 46.44], [2.54, 10.08, 45.92], [2.1, 11.76, 45.76], [3.99, 9.33, 45.31], [3.6, 12.51, 45.26], [0.85, 11.98, 44.56], [4.48, 9.9, 43.75], [0.37, 10.89, 43.29], [1.71, 9.84, 42.92], [5.36, 11.88, 41.95], [2.61, 12.43, 41.58], [2.15, 9.21, 41.36], [4.0, 11.66, 40.87], [3.54, 10.0, 40.64], [0.81, 9.42, 40.27], [4.45, 12.27, 39.3], [0.34, 8.42, 38.93], [1.7, 12.28, 38.56], [5.36, 9.43, 37.59], [2.61, 9.99, 37.23], [2.15, 11.65, 37.0], [4.0, 9.22, 36.51], [3.54, 12.44, 36.28], [0.81, 11.86, 35.91], [4.45, 9.83, 34.94], [0.34, 10.86, 34.57], [1.7, 9.83, 34.2], [5.36, 11.88, 33.23], [2.61, 12.43, 32.87], [2.15, 9.21, 32.65], [4.0, 11.65, 32.17], [3.53, 10.0, 31.92], [0.68, 9.53, 31.76], [4.37, 12.32, 30.61], [0.35, 8.62, 30.32], [1.57, 12.02, 29.63], [5.44, 9.73, 29.05], [2.91, 10.06, 27.73], [1.74, 11.35, 28.02], [4.63, 9.57, 27.44], [2.77, 12.58, 27.22], [0.35, 10.98, 26.98], [4.66, 17.87, 49.03], [0.11, 13.21, 47.72], [1.54, 17.19, 47.3], [5.32, 14.39, 46.44], [2.54, 14.97, 45.92], [2.1, 16.64, 45.76], [3.99, 14.21, 45.31], [3.6, 17.4, 45.26], [0.85, 16.87, 44.56], [4.48, 14.79, 43.75], [0.37, 15.78, 43.29], [1.71, 14.72, 42.92], [5.36, 16.76, 41.95], [2.61, 17.32, 41.58], [2.15, 14.1, 41.36], [4.0, 16.54, 40.87], [3.54, 14.89, 40.64], [0.81, 14.31, 40.27], [4.45, 17.16, 39.3], [0.34, 13.3, 38.93], [1.7, 17.16, 38.56], [5.36, 14.32, 37.59], [2.61, 14.88, 37.23], [2.15, 16.54, 37.0], [4.0, 14.1, 36.51], [3.54, 17.33, 36.28], [0.81, 16.75, 35.91], [4.45, 14.72, 34.94], [0.34, 15.75, 34.57], [1.7, 14.72, 34.2], [5.36, 16.76, 33.23], [2.61, 17.32, 32.87], [2.15, 14.1, 32.65], [4.01, 16.54, 32.17], [3.58, 14.87, 32.0], [0.92, 14.22, 31.35], [4.52, 17.07, 30.6], [0.32, 13.17, 30.07], [1.82, 17.36, 29.87], [5.25, 13.83, 28.5], [2.73, 15.04, 28.65], [2.36, 16.72, 28.35], [3.7, 13.97, 27.68], [3.84, 17.43, 27.73], [1.07, 16.8, 27.22], [4.66, 3.21, 49.03], [0.11, 18.09, 47.72], [1.54, 2.54, 47.3], [5.32, 19.27, 46.44], [2.54, 0.31, 45.92], [2.1, 1.99, 45.76], [3.99, 19.1, 45.31], [3.6, 2.74, 45.26], [0.85, 2.22, 44.56], [4.48, 0.13, 43.75], [0.37, 1.12, 43.29], [1.71, 0.07, 42.92], [5.36, 2.11, 41.95], [2.61, 2.66, 41.58], [2.15, 18.98, 41.36], [4.0, 1.89, 40.87], [3.54, 0.23, 40.64], [0.81, 19.19, 40.27], [4.45, 2.5, 39.3], [0.34, 18.19, 38.93], [1.7, 2.51, 38.56], [5.36, 19.2, 37.59], [2.61, 0.22, 37.23], [2.15, 1.88, 37.0], [4.0, 18.99, 36.51], [3.54, 2.67, 36.28], [0.81, 2.1, 35.91], [4.45, 0.06, 34.94], [0.34, 1.09, 34.57], [1.7, 0.06, 34.2], [5.36, 2.11, 33.23], [2.61, 2.66, 32.87], [2.15, 18.98, 32.65], [4.0, 1.9, 32.16], [3.54, 0.24, 31.93], [0.76, 19.2, 31.61], [4.35, 2.63, 30.62], [0.32, 18.2, 30.25], [1.42, 2.21, 29.6], [5.29, 19.3, 29.0], [2.5, 0.25, 27.85], [1.21, 1.4, 28.06], [4.13, 19.19, 27.52], [3.7, 3.08, 27.76], [5.25, 1.04, 27.09]], "relaxed_positions_A": [[3.65, 7.04, 7.52], [0.16, 5.18, 6.97], [5.08, 6.28, 8.15], [2.81, 11.96, 9.14], [0.2, 2.27, 8.96], [0.63, 7.69, 8.67], [0.79, 13.96, 8.83], [3.6, 3.03, 9.23], [1.78, 5.24, 9.14], [1.47, 10.36, 9.31], [4.47, 0.55, 9.45], [1.57, 0.43, 9.33], [4.08, 10.3, 9.4], [2.61, 8.44, 9.43], [0.21, 18.34, 9.69], [4.46, 5.44, 9.71], [4.04, 15.3, 9.74], [2.77, 4.37, 10.22], [5.34, 14.27, 10.26], [1.31, 3.13, 10.76], [2.8, 0.66, 11.08], [1.83, 12.81, 11.02], [5.44, 10.23, 11.09], [1.53, 8.38, 11.42], [4.36, 18.23, 11.44], [1.62, 18.22, 11.4], [4.28, 8.36, 11.48], [4.47, 12.76, 10.84], [0.66, 15.28, 11.56], [4.13, 3.13, 11.72], [2.78, 5.42, 11.7], [0.52, 1.04, 12.01], [3.26, 10.81, 12.07], [2.86, 16.43, 12.01], [0.1, 6.64, 11.98], [2.79, 12.48, 12.53], [0.07, 2.75, 12.66], [2.8, 8.71, 13.22], [0.03, 18.65, 13.28], [0.58, 4.41, 13.22], [3.45, 14.11, 13.04], [0.51, 9.78, 13.62], [1.47, 12.21, 13.65], [3.34, 19.48, 13.66], [2.03, 2.37, 13.72], [1.55, 6.95, 13.74], [4.35, 16.72, 13.76], [1.61, 16.67, 13.82], [4.28, 6.89, 13.83], [2.75, 5.15, 14.1], [0.08, 14.91, 14.12], [4.77, 2.1, 14.12], [4.2, 11.83, 14.21], [2.84, 1.27, 14.86], [0.1, 11.0, 14.95], [1.47, 0.44, 15.6], [2.81, 16.9, 15.69], [2.03, 10.17, 15.69], [0.02, 7.12, 15.71], [1.55, 5.38, 15.99], [4.35, 15.14, 15.99], [1.61, 15.09, 16.06], [4.28, 5.32, 16.07], [4.77, 9.9, 16.09], [0.6, 12.32, 16.15], [4.2, 0.06, 16.16], [3.25, 2.49, 16.2], [0.6, 17.61, 16.43], [3.25, 7.83, 16.5], [2.81, 13.27, 16.54], [0.02, 3.49, 16.56], [2.84, 9.52, 17.14], [0.1, 19.22, 17.21], [2.75, 5.72, 17.79], [0.08, 15.47, 17.8], [0.51, 1.38, 17.85], [3.34, 11.13, 17.92], [0.51, 6.71, 18.15], [1.47, 9.14, 18.19], [3.34, 16.42, 18.19], [2.03, 18.84, 18.26], [1.55, 3.88, 18.28], [4.35, 13.65, 18.29], [1.61, 13.6, 18.35], [4.28, 3.82, 18.36], [2.75, 2.08, 18.64], [0.08, 11.84, 18.65], [4.77, 18.57, 18.65], [4.2, 8.77, 18.74], [2.84, 17.74, 19.4], [0.1, 7.93, 19.48], [1.47, 16.91, 20.14], [2.81, 13.83, 20.23], [2.03, 7.1, 20.23], [0.02, 4.05, 20.24], [1.55, 2.31, 20.52], [4.35, 12.07, 20.53], [1.6, 12.06, 20.65], [4.3, 2.23, 20.61], [4.76, 6.84, 20.6], [0.63, 9.25, 20.69], [4.2, 16.38, 20.65], [3.29, 18.88, 20.76], [0.88, 14.62, 21.36], [3.24, 4.73, 20.97], [2.7, 10.07, 21.2], [0.05, 0.45, 21.08], [2.83, 6.44, 21.65], [0.02, 16.16, 21.82], [2.76, 2.7, 22.31], [0.1, 12.33, 22.34], [0.61, 17.76, 22.41], [3.24, 8.07, 22.45], [0.56, 3.63, 22.66], [1.42, 6.04, 22.59], [3.18, 13.39, 23.12], [2.1, 16.06, 24.02], [1.63, 0.81, 22.72], [4.21, 10.61, 23.1], [1.45, 10.6, 22.92], [4.37, 0.67, 22.91], [2.76, 18.61, 23.26], [0.03, 8.8, 23.64], [4.67, 15.59, 23.25], [4.17, 5.64, 23.19], [2.75, 14.47, 24.48], [0.11, 4.91, 23.97], [1.35, 13.7, 25.06], [2.81, 10.8, 24.85], [2.04, 4.26, 24.75], [0.09, 1.07, 24.75], [1.36, 18.76, 24.92], [4.36, 9.34, 25.55], [1.68, 9.06, 24.99], [4.28, 18.84, 25.6], [4.85, 3.77, 25.08], [0.54, 6.44, 24.94], [3.89, 14.61, 25.99], [3.26, 1.81, 25.15], [2.58, 7.07, 25.56], [0.17, 17.05, 25.4], [2.88, 3.29, 26.04], [3.5, 5.2, 26.6], [1.38, 2.72, 26.88], [4.67, 8.12, 49.0], [0.12, 3.46, 47.69], [1.54, 7.44, 47.28], [5.33, 4.64, 46.41], [2.55, 5.22, 45.89], [2.11, 6.89, 45.73], [4.0, 4.47, 45.28], [3.61, 7.65, 45.23], [0.86, 7.12, 44.54], [4.49, 5.04, 43.72], [0.38, 6.03, 43.27], [1.71, 4.97, 42.89], [5.37, 7.01, 41.92], [2.62, 7.57, 41.55], [2.16, 4.35, 41.33], [4.01, 6.79, 40.84], [3.54, 5.14, 40.61], [0.81, 4.56, 40.24], [4.46, 7.41, 39.27], [0.35, 3.55, 38.9], [1.71, 7.41, 38.53], [5.37, 4.57, 37.56], [2.62, 5.13, 37.2], [2.16, 6.79, 36.97], [4.01, 4.35, 36.48], [3.54, 7.58, 36.26], [0.81, 7.0, 35.88], [4.46, 4.97, 34.92], [0.35, 6.0, 34.55], [1.71, 4.97, 34.18], [5.37, 7.01, 33.21], [2.62, 7.57, 32.84], [2.16, 4.35, 32.62], [4.02, 6.8, 32.13], [3.6, 5.13, 32.0], [0.88, 4.49, 31.47], [4.6, 7.41, 30.58], [0.36, 3.49, 30.16], [1.98, 8.02, 30.06], [0.15, 4.69, 28.9], [2.96, 5.66, 29.23], [2.69, 7.31, 28.64], [4.02, 4.75, 28.22], [4.17, 7.8, 27.75], [1.52, 7.32, 27.34], [4.67, 13.0, 49.0], [0.12, 8.34, 47.69], [1.54, 12.33, 47.28], [5.33, 9.52, 46.41], [2.55, 10.1, 45.89], [2.11, 11.78, 45.73], [4.0, 9.35, 45.28], [3.61, 12.53, 45.23], [0.86, 12.0, 44.54], [4.49, 9.92, 43.72], [0.38, 10.91, 43.27], [1.71, 9.86, 42.89], [5.37, 11.9, 41.92], [2.62, 12.45, 41.55], [2.16, 9.23, 41.33], [4.01, 11.68, 40.84], [3.54, 10.02, 40.61], [0.81, 9.44, 40.24], [4.46, 12.29, 39.27], [0.35, 8.44, 38.9], [1.71, 12.3, 38.53], [5.37, 9.45, 37.56], [2.62, 10.01, 37.2], [2.16, 11.67, 36.97], [4.01, 9.24, 36.48], [3.54, 12.46, 36.26], [0.81, 11.89, 35.88], [4.46, 9.85, 34.92], [0.35, 10.88, 34.55], [1.71, 9.85, 34.18], [5.37, 11.9, 33.21], [2.62, 12.45, 32.84], [2.16, 9.23, 32.62], [4.01, 11.67, 32.14], [3.53, 10.02, 31.87], [0.68, 9.54, 31.74], [4.38, 12.34, 30.58], [0.36, 8.62, 30.3], [1.58, 12.03, 29.63], [5.47, 9.73, 29.03], [2.92, 10.06, 27.77], [1.74, 11.34, 28.02], [4.63, 9.57, 27.43], [2.78, 12.57, 27.22], [0.36, 10.98, 26.97], [4.67, 17.89, 49.0], [0.12, 13.23, 47.69], [1.54, 17.21, 47.28], [5.33, 14.41, 46.41], [2.55, 14.99, 45.89], [2.11, 16.66, 45.73], [4.0, 14.23, 45.28], [3.61, 17.42, 45.23], [0.86, 16.89, 44.54], [4.49, 14.81, 43.72], [0.38, 15.8, 43.27], [1.71, 14.74, 42.89], [5.37, 16.78, 41.92], [2.62, 17.34, 41.55], [2.16, 14.12, 41.33], [4.01, 16.56, 40.84], [3.54, 14.91, 40.61], [0.81, 14.33, 40.24], [4.46, 17.18, 39.27], [0.35, 13.32, 38.9], [1.71, 17.18, 38.53], [5.37, 14.34, 37.56], [2.62, 14.9, 37.2], [2.16, 16.56, 36.97], [4.01, 14.12, 36.48], [3.54, 17.35, 36.26], [0.81, 16.77, 35.88], [4.46, 14.74, 34.92], [0.35, 15.77, 34.55], [1.71, 14.74, 34.18], [5.37, 16.78, 33.21], [2.62, 17.34, 32.84], [2.16, 14.12, 32.62], [4.01, 16.56, 32.14], [3.59, 14.89, 31.97], [0.93, 14.25, 31.33], [4.52, 17.11, 30.57], [0.33, 13.19, 30.05], [1.82, 17.35, 29.88], [5.26, 13.84, 28.48], [2.73, 15.04, 28.65], [2.38, 16.73, 28.35], [3.7, 13.97, 27.68], [3.86, 17.44, 27.74], [1.08, 16.84, 27.22], [4.67, 3.23, 49.0], [0.12, 18.11, 47.69], [1.54, 2.56, 47.28], [5.33, 19.29, 46.41], [2.55, 0.33, 45.89], [2.11, 2.01, 45.73], [4.0, 19.12, 45.28], [3.61, 2.76, 45.23], [0.86, 2.24, 44.54], [4.49, 0.15, 43.72], [0.38, 1.14, 43.27], [1.71, 0.09, 42.89], [5.37, 2.13, 41.92], [2.62, 2.68, 41.55], [2.16, 19.0, 41.33], [4.01, 1.91, 40.84], [3.54, 0.25, 40.61], [0.81, 19.21, 40.24], [4.46, 2.52, 39.27], [0.35, 18.21, 38.9], [1.71, 2.53, 38.53], [5.37, 19.22, 37.56], [2.62, 0.24, 37.2], [2.16, 1.9, 36.97], [4.01, 19.01, 36.48], [3.54, 2.69, 36.26], [0.81, 2.12, 35.88], [4.46, 0.08, 34.92], [0.35, 1.11, 34.55], [1.71, 0.08, 34.18], [5.37, 2.13, 33.21], [2.62, 2.68, 32.84], [2.16, 19.0, 32.62], [4.01, 1.92, 32.13], [3.54, 0.25, 31.89], [0.77, 19.22, 31.59], [4.36, 2.66, 30.59], [0.35, 18.22, 30.23], [1.41, 2.2, 29.58], [5.35, 19.33, 28.96], [2.48, 0.22, 27.87], [1.13, 1.3, 28.11], [4.09, 19.19, 27.45], [3.73, 3.08, 27.75], [5.19, 1.04, 27.05]], "largest_force_eV_per_A": 0.054}, "notes_on_the_results": {"warnings": ["Bi₂MoO₆'s bare levels, and so the dipole, are those of its partly filled plane, and may be far from a real surface's. So may the line-up, where the crystals hardly bond.", "The joined cell has rearranged, moving an atom of O in Bi₂MoO₆ by 1.6 Å and an atom of O in GeO₂ by 1.5 Å, and another search could end elsewhere.", "The crystals have begun to react or mix, and the values include that. These atoms have lost at least half of their shortest bonds to their own crystal, and are bonded to the other: 1 O of GeO₂ (from Ge to Mo).", "Alone, the slab of Bi₂MoO₆ has rearranged, moving an atom of O by 1.4 Å. Its bare levels are that slab's, and the work is measured against it.", "Alone, the slab of GeO₂ has rearranged, moving an atom of O by 2.1 Å. Its bare levels are that slab's, and the work is measured against it.", "The joined cell is the search's own, and wasn't started again from the lower bare film, so it may not be the lowest. A lower one would have a higher work, and could have another line-up and dipole.", "The comparison with measurements had each search's own bare slabs and joined cell, so it doesn't test a work that is found this way.", "The comparison with measurements had no search of the whole zone, and took every spin–orbit shift from r²SCAN, so it doesn't test how the edges of Bi₂MoO₆ are found here."]}, "run_times": ["structure search with the learned potential PET-MAD and D3 (324 atoms): 3,363 s on 16 vCPUs (AMD EPYC).", "r²SCAN+rVV10 potentials and edges of a bulk crystal in our DFT code, 2 runs (9 to 36 atoms): 4 to 11 s each on 16 vCPUs (AMD EPYC).", "HSE06 band edges of a bulk crystal in our DFT code (36 atoms): 47 s on 60 vCPUs (AMD EPYC).", "HSE06 band edges of a bulk crystal in our DFT code (9 atoms): 9 s on 16 vCPUs (AMD EPYC).", "r²SCAN+rVV10 relaxation of a slab in our DFT code, 3 runs (324 atoms): 603 to 1,511 s each on 60 vCPUs (AMD EPYC).", "r²SCAN+rVV10 single point of a slab in our DFT code, 3 runs (324 atoms): 325 to 610 s each on 60 vCPUs (AMD EPYC).", "r²SCAN+rVV10 relaxation of a slab in our DFT code, 4 runs (144 to 180 atoms): 237 to 429 s each on 16 vCPUs (AMD EPYC).", "r²SCAN+rVV10 single point of a slab in our DFT code, 4 runs (144 to 180 atoms): 128 to 335 s each on 16 vCPUs (AMD EPYC, Intel Xeon).", "r²SCAN+rVV10 relaxation of the film that starts from the table's slab in our DFT code (180 atoms): 438 s on 16 vCPUs (Intel Xeon).", "r²SCAN+rVV10 single point of the film that starts from the table's slab in our DFT code (180 atoms): 458 s on 16 vCPUs (Intel Xeon).", "HSE06 band edges of Bi₂MoO₆, at listed points and over the zone, in our DFT code (36 atoms): 37 s on 16 vCPUs (AMD EPYC).", "HSE06 band edges of Bi₂MoO₆ over the zone, without and with spin–orbit coupling, each started from r²SCAN, in our DFT code (36 atoms): 466 s on 16 vCPUs (Intel Xeon).", "HSE06 band edges of GeO₂, at listed points and over the zone, in our DFT code (9 atoms): 12 s on 16 vCPUs (Intel Xeon)."]}